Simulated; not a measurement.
{"property": "segregation of a dopant, solute or vacancy to a planar fault", "host": "AlAs", "host_structure": "zinc-blende", "fault": "antiphase boundary on (1 1 0)", "guest": "interstitial Li, at a charge of +1", "series": ["Interstitials at the antiphase boundary on (1 1 0) in zinc-blende AlAs"], "definition": "A segregation energy is that of the cell with the guest at a site, less that with it at the reference, 9.1 Å from the fault's middle. A negative one means that the fault binds the guest. The two elements change places across the boundary, so that as built like atoms bond, as many of each. As the clean fault relaxed, its two sides moved 0.4 Å sideways from the ideal structure's. The cell has a uniform background of opposite charge, and no free carriers. The record is for this charge alone, which needn't be the stable one.", "method": "r²SCAN, with plane waves and PAW, in a fixed periodic cell of 216 sites, in which the faults lie 18 Å apart and the guest 11.4 Å from its images. The learned potential PET-MAD, which knows no charge, relaxed 36 starts, in the empty spheres and bonds near the fault and far from it. r²SCAN relaxed every atom from 22 starts, among them the potential's lowest forms, shaken and without symmetry. The plane waves faded out smoothly about a cutoff of 390 eV, with Gaussian smearing of 0.01 eV, and energies are taken to zero width. The k-mesh was 2×2×1, shifted off Γ. The DFT code's search for lower electronic states ran on each final structure, and included magnetic ones. HSE06 and PBEsol repeated the main sites as single points on r²SCAN's structures, at 300 and 300 eV. The structures were scaled by 0.999 for PBEsol, which brings the pure host to that functional's own volume. There is no spin–orbit coupling, and no vibration or temperature. Neighbours are listed out to 3.00 Å, or to 1.22 times the nearest one's distance if that is more.", "known_errors": "No segregation energy has been checked against a measurement. Wider or longer cells moved ten guests' energies by 0.003 eV (3%) on average, and at most by 0.019. A search with about three times the starts, and harder shakes, changed one of 32 cases drawn at random by over 0.01 eV: an interstitial H, by 0.08. None of those guests had a lone pair.", "segregation_energy_on_the_lowest_site_found_in_the_fault's_own_layers_eV": {"r2SCAN": 0.065, "HSE06": 0.078, "PBEsol": 0.063}, "agreement": "The methods agree on the sign. They span 0.015, or 22% of their mean size.", "lowest_site_near_the_fault": {"height_ang": -5.07, "segregation_energy_eV": {"r2SCAN": -0.014, "HSE06": -0.015, "PBEsol": -0.013}}, "sites": [{"height_ang": 0.9, "segregation_energy_eV": {"r2SCAN": 0.13}, "r2SCAN": {"neighbours_ang": "1 As at 2.564, 2 Al at 2.601, 1 Al at 2.647, 1 As at 2.787, 2 Al at 2.819, 1 As at 2.882, 2 As at 2.950", "gap_on_a_mesh_that_misses_the_band_edges_eV": 1.21}}, {"height_ang": 1.09, "segregation_energy_eV": {"r2SCAN": 0.065, "HSE06": 0.078, "PBEsol": 0.063}, "r2SCAN": {"neighbours_ang": "2 As at 2.501, 1 As at 2.510, 1 Al at 2.566, 1 Al at 2.828, 2 Al at 2.890, 1 Al at 2.958, 2 As at 2.972", "gap_on_a_mesh_that_misses_the_band_edges_eV": 1.21}}, {"height_ang": 3.02, "segregation_energy_eV": {"r2SCAN": 0.242}, "r2SCAN": {"neighbours_ang": "2 Al at 2.630, 1 Al at 2.641, 1 Al at 2.654, 3 As at 2.780, 2 As at 2.835, 1 As at 2.843", "gap_on_a_mesh_that_misses_the_band_edges_eV": 1.26}}, {"height_ang": -3.09, "segregation_energy_eV": {"r2SCAN": 0.135}, "r2SCAN": {"neighbours_ang": "2 As at 2.463, 1 As at 2.467, 1 As at 2.494, 1 Al at 2.869, 2 Al at 2.901, 1 Al at 2.949, 2 Al at 2.956", "gap_on_a_mesh_that_misses_the_band_edges_eV": 1.23}}, {"height_ang": -5.07, "segregation_energy_eV": {"r2SCAN": -0.014, "HSE06": -0.015, "PBEsol": -0.013}, "r2SCAN": {"neighbours_ang": "1 As at 2.471, 3 As at 2.483, 1 Al at 2.900, 3 Al at 2.905, 2 Al at 2.924", "gap_on_a_mesh_that_misses_the_band_edges_eV": 1.32}}, {"height_ang": 5.07, "segregation_energy_eV": {"r2SCAN": 0.318}, "r2SCAN": {"neighbours_ang": "1 Al at 2.603, 3 Al at 2.612, 3 As at 2.792, 2 As at 2.820, 1 As at 2.836", "gap_on_a_mesh_that_misses_the_band_edges_eV": 1.32}}, {"height_ang": -7.08, "segregation_energy_eV": {"r2SCAN": 0.018}, "r2SCAN": {"neighbours_ang": "3 As at 2.483, 1 As at 2.493, 3 Al at 2.899, 3 Al at 2.910", "gap_on_a_mesh_that_misses_the_band_edges_eV": 1.4}}, {"height_ang": -7.08, "segregation_energy_eV": {"r2SCAN": 0.364}, "r2SCAN": {"neighbours_ang": "4 Al at 2.607, 1 As at 2.806, 2 As at 2.812, 1 As at 2.822, 2 As at 2.831", "gap_on_a_mesh_that_misses_the_band_edges_eV": 1.41}}, {"height_ang": -9.08, "role": "the reference", "stands_at_eV": 0.0, "r2SCAN": {"neighbours_ang": "4 As at 2.480, 1 Al at 2.898, 1 Al at 2.910, 4 Al at 2.916", "gap_on_a_mesh_that_misses_the_band_edges_eV": 1.47}}, {"height_ang": -9.08, "segregation_energy_eV": {"r2SCAN": 0.316}, "r2SCAN": {"neighbours_ang": "4 Al at 2.612, 1 As at 2.790, 4 As at 2.811, 1 As at 2.837", "gap_on_a_mesh_that_misses_the_band_edges_eV": 1.48}}], "clean_fault_r2SCAN": {"energy_mJ_per_m2": 978, "expansion_along_the_normal_ang": 0.1, "volume_for_each_site_ang3": 23.02}, "perfect_crystal_r2SCAN": {"space_group": "F-43m (216)", "unstrained_cell_to_which_the_indices_refer": {"a_ang": 5.679, "b_ang": 5.679, "c_ang": 5.679, "alpha": 90.0, "beta": 90.0, "gamma": 90.0}, "bulk_modulus_at_fixed_shape_and_sites_GPa": 76, "unstrained_gap_eV": 1.81}, "structures_r2SCAN": {"about": "The atoms are those nearest the guest, in Å from it, with z along the fault's normal.", "cell_ang": [[0.0, 11.358, 0.0], [-12.047, 0.0, 0.0], [0.0, 0.0, 36.341]], "at_a_height_of_1.09_ang": ["Li 0.000 0.000 0.000", "As 2.034 1.454 0.003", "As -2.034 1.454 0.003", "As 0.000 -1.503 2.010", "Al 0.000 -1.294 -2.216", "Al 0.000 -2.825 -0.116", "Al 2.064 -0.097 2.022", "Al -2.064 -0.097 2.022", "Al 0.000 2.956 -0.093", "As 2.002 0.247 -2.182", "As -2.002 0.247 -2.182"], "at_the_reference": ["Li 0.000 0.000 0.000", "As 0.000 -1.431 -2.024", "As 0.000 -1.431 2.023", "As 2.026 1.433 0.000", "As -2.026 1.433 0.000", "Al 0.000 -2.898 0.000", "Al 0.000 2.910 0.000", "Al 2.053 0.004 2.070", "Al 2.053 0.005 -2.071", "Al -2.052 0.005 -2.072", "Al -2.053 0.004 2.071"]}, "run_times": ["r²SCAN relaxation of the perfect crystal, in the DFT code (2 atoms): 7 s on 8 vCPUs (AMD EPYC).", "a search of a boundary's structures on the learned potential PET-MAD (36 atoms): 32 s on 16 vCPUs (AMD EPYC).", "r²SCAN relaxation of a fault, with single points of it and of the perfect crystal, in the DFT code (36 atoms): 266 s on 16 vCPUs (AMD EPYC).", "a search of a guest's sites and forms on the learned potential PET-MAD (216 atoms): 312 s on 16 vCPUs (AMD EPYC).", "r²SCAN runs of the wide cell without a guest, in the DFT code, 2 runs (216 atoms): 28 to 139 s each on 16 vCPUs (AMD EPYC, Intel Xeon).", "r²SCAN relaxation and single point of a guest at one site, in the DFT code, 22 runs (217 atoms): 305 to 923 s each on 16 vCPUs (AMD EPYC, Intel Xeon).", "HSE06 single points on r²SCAN's structures, in the DFT code (217 atoms): 1,167 s on 32 vCPUs (AMD EPYC).", "PBEsol search for the perfect crystal's volume, in the DFT code (2 atoms): 4 s on 8 vCPUs (AMD EPYC).", "PBEsol single points on r²SCAN's structures, in the DFT code, 3 runs (217 atoms): 179 to 314 s each on 16 vCPUs (Intel Xeon)."]}